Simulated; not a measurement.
{"material": "Pnma PtSi(101) on P-4m2 InGaP₂(112) [zincblende (110)]", "family": "metals on semiconductors and insulators", "design": {"substrate": "InGaP2", "film": "PtSi", "fit": 1}, "method": "One abrupt interface between two stoichiometric slabs in vacuum, at 0 K, with the film strained to the substrate. Indices are on the axes of each space group's standard setting. Each crystal was relaxed beforehand in r²SCAN+rVV10 in VASP. The learned potential PET-MAD ranked its faces and endings, and with D3 chose the arrangement, and but for magnetic metals and some other magnets set the film's thinning and inner displacements and each slab's far face, which DFT holds as they are. r²SCAN+rVV10 in our DFT code (PAW, 480 eV, dipole correction) relaxed up to 6 Å on each side of the interface, and the same atoms of each slab alone, for up to three pairs of endings. The values are those of the pair with the highest work of separation less the cost of its two cuts, which is the potential's less what the bare slabs gain in DFT. Band edges are those of the unstrained bulk crystals in HSE06, plus any spin–orbit shift from r²SCAN in VASP, lined up by the atoms' potentials in each slab's middle, and followed to the interface along any field there.", "check_against_measurements": {"summary": "The barriers were compared with published measurements on 249 pairs, whatever face was measured and with a pair's two barriers related by its measured gap, and were 0.45 eV off for electrons and 0.53 for holes (root mean square), with the largest misses on wide gaps. Their differences between two substrates under one metal beat predicting none, though for electrons only narrowly without the gaps of over 5 eV, but those between two metals on one substrate didn't: they were 0.44 eV off against 0.38, though 70% of those measured at 0.2 eV or more had the right sign. The works were compared with those of 62 pairs, mostly from liquid drops on ceramics or glass and then raised by 28% (the median by which the solid metals' calculated surface energies exceed their liquids' measured surface tensions), and were 0.76 J/m² too high on average, most of all on nitrides, SiC and diamond, and their differences were worse than predicting none (1.04 against 0.54 J/m²). The dipole is unchecked. Where two metals' barriers were calculated to differ by 0.65 eV or more, the measured difference was typically a third of that, so a ranking of metals is the calculation's, and may not hold in real contacts. The 25 electron barriers that were calculated at 0.6 eV or less, with 1.5 eV or more for holes, were 0.5 eV too low on average. About a fifth of the library was added after this comparison: most of its magnets, ordered alloys and semimetals, every crystal of over 24 atoms, and those with Pr, Nd or a noble gas. Eleven electron barriers with those metals, seven of them Cr's, were then 0.77 eV off, or 0.43 without Cr on BN, which was 2.2 eV too low. Three more were stopped unfinished.", "properties": {"electron barrier": {"bar": "missed, with an error in a change of substrate of 0.63 eV, against a bar of 0.40 and 1.31 for predicting no change", "least_change_taken_as_resolved": "0.65 eV"}, "hole barrier": {"bar": "missed, with an error in a change of substrate of 0.80 eV, against a bar of 0.40 and 1.71 for predicting no change", "least_change_taken_as_resolved": "0.8 eV"}}, "failed": {"a barrier's change between two metals on one substrate": "an error of 0.44 eV, against a bar of 0.40 and 0.38 for predicting no change", "work of separation": "an error in a change of 1.04 J/m², against a bar of 0.45 and 0.54 for predicting no change"}}, "known_limit": "Against measurements of liquid metals on crystals with a gap, this method's works of separation did worse than predicting no change. They are those of ideal, clean faces, and can be many times the measured ones, above all on diamond, SiC and nitrides.", "warnings": ["InGaP₂ is a small ordered cell, which stands for a crystal whose mixed atoms are usually disordered. Its gap and band edges may differ from a random one's by a few tenths of an eV.", "Nothing tests how far the two crystals would react in time, or whether this interface could be grown. Other faces, endings or oxygen contents can give very different values."], "substrate": {"formula": "InGaP2", "space_group": "P-4m2", "lattice_lengths_A": [3.985, 3.985, 5.709], "face": "(112)", "cells_in_the_ending": 1, "outer_planes_before_relaxing": "InGaP₂, InGaP₂ at 2.1 Å", "on_the_relaxed_bare_face": "each element's outermost atom lies at a depth of 0.0 Å for P, 0.7 Å for In and 0.8 Å for Ga", "hse06_gap_eV": 1.78, "r2scan_rvv10_gap_without_spin_orbit_coupling_eV": 1.39, "spin_orbit_coupling_included": true, "bare_ionisation_energy_eV": 5.57, "bare_electron_affinity_eV": 3.79}, "film": {"formula": "PtSi", "space_group": "Pnma", "lattice_lengths_A": [5.611, 3.606, 5.932], "face": "(101)", "cells_in_the_ending": 1, "outer_planes_before_relaxing": "Pt₂Si, Si at 0.9 Å, Si at 1.7 Å, Pt₂Si at 2.5 Å", "on_the_relaxed_bare_face": "each element's outermost atom lies at a depth of 0.0 Å for Si and 0.1 Å for Pt", "note": "The lattice lengths are the unstrained crystal's, and the bare levels the strained film's.", "bare_work_function_eV": 5.06}, "fit": "3 cells of PtSi(101) on 2 of InGaP₂(112), with [10-1] along [11-1], in 90.4 Å² and 160 atoms; the film is strained by +4.2% and −1.8% in the plane and −1.4% along its normal", "values": {"electron_barrier_eV": 0.96, "hole_barrier_eV": 0.82, "work_of_separation_J_per_m2": 1.68, "shortest_distance_across_A": 2.27, "interface_dipole_eV": 0.32}, "standard_errors": {}, "definitions": {"electron_barrier_eV": "The substrate's conduction edge less the Fermi level.", "hole_barrier_eV": "The Fermi level less the substrate's valence edge.", "work_of_separation_J_per_m2": "The energy to part the interface into two relaxed slabs, with the film still strained.", "shortest_distance_across_A": "The shortest distance between an atom of the substrate and one of the film.", "interface_dipole_eV": "How far joining raises the film's levels against the substrate's, from where a common vacuum level puts them."}, "search": ["the learned potential PET-MAD, with D3's dispersion, relaxed 32 placings, and has a work of separation of 1.67 J/m² for this one", "InGaP₂ ends, before relaxing and in one cell of its face, in InGaP₂, InGaP₂ at 2.1 Å", "PtSi ends, before relaxing and in one cell of its face, in Pt₂Si, Si at 0.9 Å, Si at 1.7 Å, Pt₂Si at 2.5 Å", "InGaP₂'s indices are on its ordered cell's axes, and its (112) is the (110) face of its parent zincblende"], "other_endings": [], "bonding": "shortest distance across 2.27 Å (Si–P, the film's atom first); contacts within 1.17 times their covalent radii and 0.7 Å of both atoms' shortest: Si–P 1.1 per nm² at 2.27 Å, Pt–P 5.5 per nm² at 2.35–2.51 Å, Si–Ga 1.1 per nm² at 2.56 Å, Pt–Ga 2.2 per nm² at 2.66–2.68 Å, Pt–In 4.4 per nm² at 2.69–3.03 Å, Si–In 2.2 per nm² at 2.73–2.90 Å", "structure": {"cell_A": [[0.0, 8.022, 0.0], [-11.27, 0.0, 0.0], [0.0, 0.0, 46.08]], "symbols": "P In Ga P P In Ga P P In Ga P P In Ga P P In Ga P P In Ga P P In Ga P P In Ga P P In Ga P P In Ga P P In Ga P P In Ga P P In Ga P P In Ga P P In Ga P P In Ga P P In Ga P P In Ga P P In Ga P P In Ga P P In Ga P P In Ga P Pt Pt Si Si Si Si Pt Pt Pt Pt Si Si Si Si Pt Pt Pt Pt Si Si Si Si Pt Pt Pt Pt Si Si Si Si Pt Pt Pt Pt Si Si Si Si Pt Pt Pt Pt Si Si Si Si Pt Pt Pt Pt Si Si Si Si Pt Pt Pt Pt Si Si Si Si Pt Pt Pt Pt Si Si Si Si Pt Pt", "substrate_atoms": 88, "positions_from_the_learned_potential_A": [[-1.46, 1.66, 6.68], [-6.01, 3.82, 7.34], [-6.04, 7.75, 7.41], [-1.68, 5.89, 6.84], [-4.23, 7.71, 8.9], [-2.82, 1.78, 8.86], [-2.83, 5.79, 8.93], [-4.22, 3.87, 9.08], [-1.42, 5.73, 10.88], [-5.65, 7.84, 11.01], [-5.65, 3.8, 11.0], [-1.45, 1.89, 11.03], [-4.23, 3.74, 12.9], [-2.82, 5.83, 12.98], [-2.82, 1.82, 12.98], [-4.23, 7.92, 13.07], [-1.41, 1.76, 14.9], [-5.64, 3.85, 14.99], [-5.64, 7.86, 14.99], [-1.41, 5.95, 15.07], [-4.23, 7.8, 16.91], [-2.82, 1.87, 16.99], [-2.82, 5.89, 16.99], [-4.23, 3.97, 17.08], [-1.41, 5.83, 18.91], [-5.64, 7.92, 19.0], [-5.64, 3.91, 19.0], [-1.41, 1.99, 19.08], [-4.23, 3.85, 20.92], [-2.82, 5.94, 21.0], [-2.82, 1.93, 21.0], [-4.23, 0.01, 21.09], [-1.48, 1.85, 22.99], [-5.58, 3.91, 23.03], [-5.6, 7.99, 23.01], [-1.45, 6.03, 23.1], [-4.26, 7.83, 24.99], [-2.8, 1.88, 25.21], [-2.87, 5.94, 25.0], [-4.25, 4.01, 25.19], [-1.51, 5.94, 26.89], [-5.58, 7.86, 27.17], [-5.98, 4.03, 26.82], [-0.96, 2.42, 27.02], [-7.09, 1.66, 6.68], [-0.38, 3.82, 7.34], [-0.4, 7.75, 7.41], [-7.32, 5.89, 6.84], [-9.87, 7.71, 8.9], [-8.45, 1.78, 8.86], [-8.46, 5.79, 8.93], [-9.86, 3.87, 9.08], [-7.05, 5.73, 10.88], [-0.02, 7.84, 11.01], [-0.02, 3.8, 11.0], [-7.09, 1.89, 11.03], [-9.86, 3.74, 12.9], [-8.45, 5.83, 12.98], [-8.45, 1.82, 12.98], [-9.86, 7.92, 13.07], [-7.04, 1.76, 14.9], [-0.0, 3.85, 14.99], [-0.0, 7.86, 14.99], [-7.04, 5.95, 15.07], [-9.86, 7.8, 16.91], [-8.45, 1.87, 16.99], [-8.45, 5.89, 16.99], [-9.86, 3.97, 17.08], [-7.04, 5.83, 18.91], [-0.0, 7.92, 19.0], [-0.0, 3.91, 19.0], [-7.04, 1.99, 19.08], [-9.86, 3.85, 20.92], [-8.45, 5.94, 21.0], [-8.45, 1.93, 21.0], [-9.86, 0.01, 21.09], [-7.03, 1.86, 22.9], [-0.06, 3.93, 22.96], [-0.06, 7.96, 22.98], [-6.93, 6.05, 23.05], [-9.87, 7.88, 24.85], [-8.54, 1.97, 24.92], [-8.38, 6.04, 24.87], [-9.75, 4.16, 24.88], [-7.54, 5.84, 27.14], [-10.99, 7.69, 27.08], [-10.95, 4.42, 26.85], [-7.07, 1.93, 26.92], [-2.09, 4.38, 39.29], [-0.21, 0.43, 39.24], [-0.21, 2.87, 39.4], [-0.21, 6.09, 38.69], [-2.08, 0.19, 37.88], [-2.07, 3.5, 37.15], [-2.09, 5.94, 36.91], [-0.19, 2.01, 36.9], [-2.07, 0.31, 35.43], [-0.21, 4.34, 35.36], [-0.2, 6.75, 35.28], [-0.2, 1.99, 34.53], [-2.08, 4.09, 33.83], [-2.05, 7.33, 33.1], [-2.06, 1.73, 32.98], [-0.18, 5.78, 32.91], [-2.06, 4.07, 31.45], [-0.17, 0.02, 31.33], [-0.2, 2.51, 31.22], [-0.19, 5.72, 30.37], [-2.17, 7.88, 29.62], [-2.33, 3.07, 28.71], [-2.23, 5.46, 29.07], [-0.23, 1.45, 29.04], [-5.85, 4.38, 39.29], [-3.96, 0.43, 39.24], [-3.97, 2.87, 39.4], [-3.96, 6.09, 38.69], [-5.84, 0.19, 37.88], [-5.83, 3.5, 37.15], [-5.85, 5.94, 36.91], [-3.95, 2.01, 36.9], [-5.83, 0.31, 35.43], [-3.97, 4.34, 35.36], [-3.95, 6.75, 35.28], [-3.96, 1.99, 34.53], [-5.84, 4.09, 33.83], [-5.86, 7.35, 33.12], [-5.85, 1.74, 32.98], [-3.98, 5.75, 33.0], [-5.84, 4.12, 31.45], [-3.93, 0.06, 31.55], [-3.93, 2.5, 31.28], [-3.99, 5.76, 30.58], [-5.76, 7.81, 29.92], [-5.81, 3.03, 29.22], [-5.79, 5.53, 29.0], [-4.02, 1.46, 29.13], [-9.61, 4.38, 39.29], [-7.72, 0.43, 39.24], [-7.72, 2.87, 39.4], [-7.72, 6.09, 38.69], [-9.6, 0.19, 37.88], [-9.58, 3.5, 37.15], [-9.6, 5.94, 36.91], [-7.7, 2.01, 36.9], [-9.59, 0.31, 35.43], [-7.72, 4.34, 35.36], [-7.71, 6.75, 35.28], [-7.72, 1.99, 34.53], [-9.6, 4.09, 33.83], [-9.61, 7.36, 33.09], [-9.61, 1.75, 32.96], [-7.74, 5.79, 32.94], [-9.59, 4.15, 31.39], [-7.72, 0.08, 31.39], [-7.74, 2.55, 31.31], [-7.74, 5.76, 30.5], [-9.56, 7.86, 29.62], [-9.66, 3.09, 29.14], [-9.53, 5.51, 28.79], [-7.82, 1.59, 29.11]], "relaxed_positions_A": [[-1.46, 1.66, 6.68], [-6.01, 3.82, 7.34], [-6.04, 7.75, 7.41], [-1.68, 5.89, 6.84], [-4.23, 7.71, 8.9], [-2.82, 1.78, 8.86], [-2.83, 5.79, 8.93], [-4.22, 3.87, 9.08], [-1.42, 5.73, 10.88], [-5.65, 7.84, 11.01], [-5.65, 3.8, 11.0], [-1.45, 1.89, 11.03], [-4.23, 3.74, 12.9], [-2.82, 5.83, 12.98], [-2.82, 1.82, 12.98], [-4.23, 7.92, 13.07], [-1.41, 1.76, 14.9], [-5.64, 3.85, 14.99], [-5.64, 7.86, 14.99], [-1.41, 5.95, 15.07], [-4.23, 7.8, 16.91], [-2.82, 1.87, 16.99], [-2.82, 5.89, 16.99], [-4.23, 3.97, 17.08], [-1.41, 5.83, 18.91], [-5.64, 7.92, 19.0], [-5.64, 3.91, 19.0], [-1.41, 1.99, 19.08], [-4.23, 3.85, 20.92], [-2.82, 5.94, 21.0], [-2.82, 1.93, 21.0], [-4.23, 0.01, 21.09], [-1.47, 1.85, 22.98], [-5.6, 3.9, 23.03], [-5.62, 7.99, 23.0], [-1.42, 6.02, 23.09], [-4.25, 7.8, 24.95], [-2.78, 1.85, 25.2], [-2.87, 5.91, 24.97], [-4.25, 3.98, 25.18], [-1.54, 5.93, 26.87], [-5.27, 7.89, 27.25], [-5.98, 3.98, 26.82], [-0.96, 2.41, 27.01], [-7.09, 1.66, 6.68], [-0.38, 3.82, 7.34], [-0.4, 7.75, 7.41], [-7.32, 5.89, 6.84], [-9.87, 7.71, 8.9], [-8.45, 1.78, 8.86], [-8.46, 5.79, 8.93], [-9.86, 3.87, 9.08], [-7.05, 5.73, 10.88], [-0.02, 7.84, 11.01], [-0.02, 3.8, 11.0], [-7.09, 1.89, 11.03], [-9.86, 3.74, 12.9], [-8.45, 5.83, 12.98], [-8.45, 1.82, 12.98], [-9.86, 7.92, 13.07], [-7.04, 1.76, 14.9], [0.0, 3.85, 14.99], [0.0, 7.86, 14.99], [-7.04, 5.95, 15.07], [-9.86, 7.8, 16.91], [-8.45, 1.87, 16.99], [-8.45, 5.89, 16.99], [-9.86, 3.97, 17.08], [-7.04, 5.83, 18.91], [0.0, 7.92, 19.0], [0.0, 3.91, 19.0], [-7.04, 1.99, 19.08], [-9.86, 3.85, 20.92], [-8.45, 5.94, 21.0], [-8.45, 1.93, 21.0], [-9.86, 0.01, 21.09], [-7.05, 1.85, 22.9], [-0.03, 3.93, 22.98], [-0.05, 7.96, 23.0], [-6.95, 6.05, 23.07], [-9.88, 7.92, 24.9], [-8.51, 1.99, 24.96], [-8.36, 6.11, 24.94], [-9.71, 4.19, 24.91], [-7.63, 5.67, 27.23], [-10.99, 7.61, 27.14], [-10.99, 4.41, 26.84], [-6.99, 1.82, 26.93], [-2.09, 4.44, 39.31], [-0.21, 0.49, 39.26], [-0.21, 2.93, 39.41], [-0.21, 6.14, 38.71], [-2.08, 0.24, 37.89], [-2.07, 3.56, 37.16], [-2.09, 5.99, 36.93], [-0.19, 2.06, 36.92], [-2.07, 0.36, 35.44], [-0.21, 4.39, 35.37], [-0.2, 6.8, 35.3], [-0.2, 2.04, 34.54], [-2.08, 4.15, 33.84], [-2.07, 7.36, 33.12], [-2.07, 1.76, 33.02], [-0.22, 5.82, 32.93], [-2.09, 4.08, 31.48], [-0.19, 0.08, 31.38], [-0.23, 2.54, 31.19], [-0.25, 5.76, 30.39], [-2.16, 7.86, 29.64], [-2.37, 3.07, 28.66], [-2.25, 5.45, 29.06], [-0.18, 1.44, 29.03], [-5.85, 4.44, 39.31], [-3.96, 0.49, 39.26], [-3.97, 2.93, 39.41], [-3.96, 6.14, 38.71], [-5.84, 0.24, 37.89], [-5.83, 3.56, 37.16], [-5.85, 5.99, 36.93], [-3.95, 2.06, 36.92], [-5.83, 0.36, 35.44], [-3.97, 4.39, 35.37], [-3.95, 6.8, 35.3], [-3.96, 2.04, 34.54], [-5.84, 4.15, 33.84], [-5.86, 7.38, 33.14], [-5.84, 1.76, 33.02], [-4.0, 5.77, 33.0], [-5.87, 4.12, 31.46], [-3.91, 0.09, 31.57], [-3.94, 2.53, 31.29], [-4.0, 5.77, 30.58], [-5.74, 7.82, 29.94], [-5.83, 3.02, 29.19], [-5.81, 5.57, 28.97], [-4.01, 1.46, 29.18], [-9.61, 4.44, 39.31], [-7.72, 0.49, 39.26], [-7.72, 2.93, 39.41], [-7.72, 6.14, 38.71], [-9.6, 0.24, 37.89], [-9.58, 3.56, 37.16], [-9.6, 5.99, 36.93], [-7.7, 2.06, 36.92], [-9.59, 0.36, 35.44], [-7.72, 4.39, 35.37], [-7.71, 6.8, 35.3], [-7.72, 2.04, 34.54], [-9.6, 4.15, 33.84], [-9.63, 7.4, 33.1], [-9.58, 1.77, 32.99], [-7.76, 5.82, 32.95], [-9.61, 4.16, 31.43], [-7.7, 0.11, 31.38], [-7.76, 2.56, 31.31], [-7.74, 5.78, 30.5], [-9.59, 7.84, 29.67], [-9.71, 3.13, 29.15], [-9.56, 5.5, 28.8], [-7.9, 1.64, 29.09]], "largest_force_eV_per_A": 0.068}, "run_times": ["structure search with the learned potential PET-MAD and D3 (160 atoms): 357 s on 16 vCPUs (AMD EPYC).", "r²SCAN+rVV10 potentials and edges of a bulk crystal in our DFT code (4 atoms): 5 s on 16 vCPUs (AMD EPYC).", "HSE06 band edges of a bulk crystal in our DFT code (4 atoms): 8 s on 16 vCPUs (AMD EPYC).", "r²SCAN+rVV10 relaxation of a slab in our DFT code, 3 runs (72 to 160 atoms): 54 to 344 s each on 16 vCPUs (AMD EPYC).", "r²SCAN+rVV10 single point of a slab in our DFT code, 3 runs (72 to 160 atoms): 89 to 418 s each on 16 vCPUs (AMD EPYC)."]}